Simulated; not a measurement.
{"film": "MoSi2", "about": "The clean faces of a conductor for atomic layer deposition.", "method": "Plane-wave PAW DFT, with no Hubbard U or spin–orbit coupling. rev-vdW-DF2 made the structures, and the other functionals are single points on those. Each energy had a search for lower electronic states, and is extrapolated to no smearing. optB88-vdW is close kin to rev-vdW-DF2, so their agreement shows little, and RPBE has no dispersion, which leaves layered and molecular crystals strained or unbound. Each slab is at least 12 Å thick, with the same ending on both sides and its middle held, and was shaken and relaxed in the face's smallest cell, so no larger reconstruction was searched. optB88-vdW and RPBE have spin on a slab only where rev-vdW-DF2 found a moment. Only up to nine faces with the smallest cells were tried, and none whose two sides can't be alike. Surface energies are at the middle of the range of chemical potentials, whose limits are where the film lies beside its neighbours among the solids that were calculated, by each functional's static energies. The indices are those of a cell with sides of 3.215, 3.215 and 7.867 Å.", "lab_check": "These surface energies and work functions haven't been checked against measurements.", "crystal_in_rev-vdW-DF2": {"space_group": "I4/mmm (139)", "cell_of_the_indices": {"a_Å": 3.215, "b_Å": 3.215, "c_Å": 7.867, "alpha": 90.0, "beta": 90.0, "gamma": 90.0}}, "Si-poor_and_rich_neighbours": {"rev-vdW-DF2": ["Mo5Si3", "Si"], "r²SCAN+rVV10": ["Mo5Si3", "Si"], "optB88-vdW": ["Mo5Si3", "Si"], "RPBE": ["Mo5Si3", "Si"]}, "faces": [{"face": "(112), ending 3", "outer_planes_as_cut_with_their_depths_in_Å": "Si 0.0; Si 0.7; Mo 1.3; Si 2.0", "cell_in_Å²": 20.7, "surface_energy_in_J/m²": {"rev-vdW-DF2": 2.24, "r²SCAN+rVV10": 2.47, "optB88-vdW": 2.09, "RPBE": 1.89}, "rev-vdW-DF2_at_the_Si-poor_and_rich_limits": [2.45, 2.04], "work_function_in_eV": {"rev-vdW-DF2": 4.63, "r²SCAN+rVV10": 4.57, "optB88-vdW": 4.64, "RPBE": 4.39}, "largest_move_in_rev-vdW-DF2_in_Å": 0.21}, {"face": "(101), ending 1", "outer_planes_as_cut_with_their_depths_in_Å": "Si 0.0; Mo 1.0; Si 2.0; Si 3.0", "cell_in_Å²": 13.7, "surface_energy_in_J/m²": {"rev-vdW-DF2": 2.39, "r²SCAN+rVV10": 2.6, "optB88-vdW": 2.19, "RPBE": 2.04}, "work_function_in_eV": {"rev-vdW-DF2": 5.15, "r²SCAN+rVV10": 5.13, "optB88-vdW": 5.16, "RPBE": 4.89}, "largest_move_in_rev-vdW-DF2_in_Å": 0.17}, {"face": "(110)", "outer_planes_as_cut_with_their_depths_in_Å": "MoSi2 0.0; MoSi2 2.3; MoSi2 4.5; MoSi2 6.8", "cell_in_Å²": 17.9, "surface_energy_in_J/m²": {"rev-vdW-DF2": 2.42, "r²SCAN+rVV10": 2.57, "optB88-vdW": 2.25, "RPBE": 2.01}, "work_function_in_eV": {"rev-vdW-DF2": 4.43, "r²SCAN+rVV10": 4.21, "optB88-vdW": 4.42, "RPBE": 4.05}, "largest_move_in_rev-vdW-DF2_in_Å": 0.1}, {"face": "(103)", "outer_planes_as_cut_with_their_depths_in_Å": "MoSi2 0.0; MoSi 2.0; Si 2.1; MoSi2 4.1", "cell_in_Å²": 20.0, "surface_energy_in_J/m²": {"rev-vdW-DF2": 2.47, "r²SCAN+rVV10": 2.69, "optB88-vdW": 2.28, "RPBE": 2.09}, "work_function_in_eV": {"rev-vdW-DF2": 4.77, "r²SCAN+rVV10": 4.65, "optB88-vdW": 4.77, "RPBE": 4.44}, "largest_move_in_rev-vdW-DF2_in_Å": 0.11}, {"face": "(001), ending 1", "outer_planes_as_cut_with_their_depths_in_Å": "Si 0.0; Mo 1.3; Si 2.6; Si 3.9", "cell_in_Å²": 10.3, "surface_energy_in_J/m²": {"rev-vdW-DF2": 2.48, "r²SCAN+rVV10": 2.72, "optB88-vdW": 2.27, "RPBE": 2.18}, "work_function_in_eV": {"rev-vdW-DF2": 4.65, "r²SCAN+rVV10": 4.65, "optB88-vdW": 4.68, "RPBE": 4.42}, "largest_move_in_rev-vdW-DF2_in_Å": 0.08}, {"face": "(102), ending 1", "outer_planes_as_cut_with_their_depths_in_Å": "Si 0.0; Mo 0.4; Si 0.9; Si 1.2", "cell_in_Å²": 32.7, "surface_energy_in_J/m²": {"rev-vdW-DF2": 2.5, "r²SCAN+rVV10": 2.71, "optB88-vdW": 2.29, "RPBE": 2.12}, "work_function_in_eV": {"rev-vdW-DF2": 4.89, "r²SCAN+rVV10": 4.81, "optB88-vdW": 4.9, "RPBE": 4.59}, "largest_move_in_rev-vdW-DF2_in_Å": 0.13}, {"face": "(211), ending 1", "outer_planes_as_cut_with_their_depths_in_Å": "Si 0.0; Mo 0.5; Si 0.9; Si 1.4", "cell_in_Å²": 28.7, "surface_energy_in_J/m²": {"rev-vdW-DF2": 2.51, "r²SCAN+rVV10": 2.68, "optB88-vdW": 2.31, "RPBE": 2.11}, "work_function_in_eV": {"rev-vdW-DF2": 4.69, "r²SCAN+rVV10": 4.59, "optB88-vdW": 4.7, "RPBE": 4.38}, "largest_move_in_rev-vdW-DF2_in_Å": 0.19}, {"face": "(213)", "outer_planes_as_cut_with_their_depths_in_Å": "MoSi2 0.0; MoSi2 1.3; MoSi2 2.5; MoSi2 3.8", "cell_in_Å²": 32.3, "surface_energy_in_J/m²": {"rev-vdW-DF2": 2.61, "r²SCAN+rVV10": 2.82, "optB88-vdW": 2.4, "RPBE": 2.2}, "work_function_in_eV": {"rev-vdW-DF2": 4.42, "r²SCAN+rVV10": 4.26, "optB88-vdW": 4.43, "RPBE": 4.07}, "largest_move_in_rev-vdW-DF2_in_Å": 0.17}, {"face": "(112), ending 1", "outer_planes_as_cut_with_their_depths_in_Å": "Si 0.0; Mo 0.6; Si 1.3; Si 2.0", "cell_in_Å²": 20.7, "surface_energy_in_J/m²": {"rev-vdW-DF2": 2.62, "r²SCAN+rVV10": 2.82, "optB88-vdW": 2.38, "RPBE": 2.24}, "work_function_in_eV": {"rev-vdW-DF2": 4.93, "r²SCAN+rVV10": 4.86, "optB88-vdW": 4.95, "RPBE": 4.63}, "largest_move_in_rev-vdW-DF2_in_Å": 0.37}, {"face": "(211), ending 3", "outer_planes_as_cut_with_their_depths_in_Å": "Si 0.0; Si 0.5; Mo 0.9; Si 1.4", "cell_in_Å²": 28.7, "surface_energy_in_J/m²": {"rev-vdW-DF2": 2.64, "r²SCAN+rVV10": 2.88, "optB88-vdW": 2.46, "RPBE": 2.26}, "rev-vdW-DF2_at_the_Si-poor_and_rich_limits": [2.79, 2.49], "work_function_in_eV": {"rev-vdW-DF2": 5.18, "r²SCAN+rVV10": 5.15, "optB88-vdW": 5.19, "RPBE": 4.92}, "largest_move_in_rev-vdW-DF2_in_Å": 0.23}, {"face": "(102), ending 3", "outer_planes_as_cut_with_their_depths_in_Å": "Si 0.0; Si 0.4; Mo 0.8; Si 1.2", "cell_in_Å²": 32.7, "surface_energy_in_J/m²": {"rev-vdW-DF2": 2.65, "r²SCAN+rVV10": 2.95, "optB88-vdW": 2.47, "RPBE": 2.29}, "rev-vdW-DF2_at_the_Si-poor_and_rich_limits": [2.78, 2.52], "work_function_in_eV": {"rev-vdW-DF2": 5.19, "r²SCAN+rVV10": 5.16, "optB88-vdW": 5.2, "RPBE": 4.91}, "largest_move_in_rev-vdW-DF2_in_Å": 0.13}, {"face": "(101), ending 3", "outer_planes_as_cut_with_their_depths_in_Å": "Si 0.0; Si 1.0; Mo 2.0; Si 3.0", "cell_in_Å²": 13.7, "surface_energy_in_J/m²": {"rev-vdW-DF2": 2.82, "r²SCAN+rVV10": 3.23, "optB88-vdW": 2.65, "RPBE": 2.53}, "rev-vdW-DF2_at_the_Si-poor_and_rich_limits": [3.14, 2.51], "work_function_in_eV": {"rev-vdW-DF2": 5.75, "r²SCAN+rVV10": 5.84, "optB88-vdW": 5.76, "RPBE": 5.54}, "largest_move_in_rev-vdW-DF2_in_Å": 0.37}, {"face": "(100)", "outer_planes_as_cut_with_their_depths_in_Å": "MoSi2 0.0; MoSi2 1.6; MoSi2 3.2; MoSi2 4.8", "cell_in_Å²": 25.3, "surface_energy_in_J/m²": {"rev-vdW-DF2": 2.84, "r²SCAN+rVV10": 3.1, "optB88-vdW": 2.65, "RPBE": 2.47}, "work_function_in_eV": {"rev-vdW-DF2": 5.0, "r²SCAN+rVV10": 4.9, "optB88-vdW": 5.0, "RPBE": 4.66}, "largest_move_in_rev-vdW-DF2_in_Å": 0.14}, {"face": "(001), ending 3", "outer_planes_as_cut_with_their_depths_in_Å": "Si 0.0; Si 1.3; Mo 2.6; Si 3.9", "cell_in_Å²": 10.3, "surface_energy_in_J/m²": {"rev-vdW-DF2": 3.03, "r²SCAN+rVV10": 3.48, "optB88-vdW": 2.92, "RPBE": 2.74}, "rev-vdW-DF2_at_the_Si-poor_and_rich_limits": [3.45, 2.62], "work_function_in_eV": {"rev-vdW-DF2": 5.31, "r²SCAN+rVV10": 5.35, "optB88-vdW": 5.33, "RPBE": 5.11}, "largest_move_in_rev-vdW-DF2_in_Å": 0.05}, {"face": "(102), ending 2", "outer_planes_as_cut_with_their_depths_in_Å": "Mo 0.0; Si 0.4; Si 0.8; Mo 1.2", "cell_in_Å²": 32.7, "surface_energy_in_J/m²": {"rev-vdW-DF2": 3.11, "r²SCAN+rVV10": 3.35, "optB88-vdW": 2.86, "RPBE": 2.67}, "rev-vdW-DF2_at_the_Si-poor_and_rich_limits": [2.98, 3.24], "work_function_in_eV": {"rev-vdW-DF2": 4.28, "r²SCAN+rVV10": 4.09, "optB88-vdW": 4.28, "RPBE": 3.86}, "largest_move_in_rev-vdW-DF2_in_Å": 0.16, "magnetic_in": ["r²SCAN+rVV10"]}, {"face": "(211), ending 2", "outer_planes_as_cut_with_their_depths_in_Å": "Mo 0.0; Si 0.5; Si 0.9; Mo 1.4", "cell_in_Å²": 28.7, "surface_energy_in_J/m²": {"rev-vdW-DF2": 3.14, "r²SCAN+rVV10": 3.35, "optB88-vdW": 2.89, "RPBE": 2.68}, "rev-vdW-DF2_at_the_Si-poor_and_rich_limits": [2.99, 3.29], "work_function_in_eV": {"rev-vdW-DF2": 3.99, "r²SCAN+rVV10": 3.75, "optB88-vdW": 4.0, "RPBE": 3.56}, "largest_move_in_rev-vdW-DF2_in_Å": 0.16}, {"face": "(112), ending 2", "outer_planes_as_cut_with_their_depths_in_Å": "Mo 0.0; Si 0.6; Si 1.3; Mo 2.0", "cell_in_Å²": 20.7, "surface_energy_in_J/m²": {"rev-vdW-DF2": 3.26, "r²SCAN+rVV10": 3.49, "optB88-vdW": 2.99, "RPBE": 2.8}, "rev-vdW-DF2_at_the_Si-poor_and_rich_limits": [3.06, 3.47], "work_function_in_eV": {"rev-vdW-DF2": 3.82, "r²SCAN+rVV10": 3.56, "optB88-vdW": 3.83, "RPBE": 3.33}, "largest_move_in_rev-vdW-DF2_in_Å": 0.17, "magnetic_in": ["r²SCAN+rVV10"]}, {"face": "(101), ending 2", "outer_planes_as_cut_with_their_depths_in_Å": "Mo 0.0; Si 1.0; Si 2.0; Mo 3.0", "cell_in_Å²": 13.7, "surface_energy_in_J/m²": {"rev-vdW-DF2": 3.87, "r²SCAN+rVV10": 4.13, "optB88-vdW": 3.57, "RPBE": 3.38}, "rev-vdW-DF2_at_the_Si-poor_and_rich_limits": [3.56, 4.19], "work_function_in_eV": {"rev-vdW-DF2": 3.9, "r²SCAN+rVV10": 3.73, "optB88-vdW": 3.9, "RPBE": 3.38}, "largest_move_in_rev-vdW-DF2_in_Å": 0.15, "magnetic_in": ["r²SCAN+rVV10"]}, {"face": "(001), ending 2", "outer_planes_as_cut_with_their_depths_in_Å": "Mo 0.0; Si 1.3; Si 2.6; Mo 3.9", "cell_in_Å²": 10.3, "surface_energy_in_J/m²": {"rev-vdW-DF2": 4.3, "r²SCAN+rVV10": 4.62, "optB88-vdW": 3.96, "RPBE": 3.8}, "rev-vdW-DF2_at_the_Si-poor_and_rich_limits": [3.89, 4.72], "work_function_in_eV": {"rev-vdW-DF2": 4.19, "r²SCAN+rVV10": 3.89, "optB88-vdW": 4.19, "RPBE": 3.7}, "largest_move_in_rev-vdW-DF2_in_Å": 0.1, "magnetic_in": ["r²SCAN+rVV10"]}], "lowest": {"rev-vdW-DF2": "(112), ending 3", "r²SCAN+rVV10": "(112), ending 3", "optB88-vdW": "(112), ending 3", "RPBE": "(112), ending 3"}, "lowest_slab_in_rev-vdW-DF2": {"cell": {"a_Å": 4.543, "b_Å": 4.547, "c_Å": 26.0, "alpha": 90.0, "beta": 90.0, "gamma": 90.0}, "fractional_positions": "Si 0.5262 0.0009 0.2384; Si 0.2602 0.5001 0.2573; Mo 0.0162 0.9999 0.2830; Si 0.7563 0.5000 0.2995; Si 0.5123 0.0000 0.3343; Mo 0.2584 0.5000 0.3573; Si 0.0102 0.0000 0.3815; Si 0.7551 0.5000 0.4067; Mo 0.5075 0.0000 0.4330; Si 0.2608 0.5000 0.4579; Si 0.0047 0.0000 0.4838; Mo 0.7580 0.5000 0.5087; Si 0.5105 0.0001 0.5350; Si 0.2553 0.5000 0.5601; Mo 0.0072 0.0000 0.5843; Si 0.7533 0.5002 0.6074; Si 0.5093 0.9997 0.6421; Mo 0.2494 0.5000 0.6586; Si 0.0054 0.9988 0.6844; Si 0.7394 0.4946 0.7032"}, "run_times": ["rev-vdW-DF2 relaxation of a slab, 19 runs (11 to 33 atoms): 11 to 48 s each on 16 vCPUs (AMD EPYC).", "rev-vdW-DF2 single point, with a search for lower electronic states, 19 runs (11 to 33 atoms): 29 to 91 s each on 16 vCPUs (AMD EPYC).", "r²SCAN+rVV10 single point, with a search for lower electronic states, 19 runs (11 to 33 atoms): 40 to 288 s each on 16 vCPUs (AMD EPYC).", "optB88-vdW single point, with a search for lower electronic states, 19 runs (11 to 33 atoms): 9 to 32 s each on 16 vCPUs (AMD EPYC).", "RPBE single point, with a search for lower electronic states, 19 runs (11 to 33 atoms): 6 to 21 s each on 16 vCPUs (AMD EPYC)."]}